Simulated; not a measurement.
{"what": "One H atom of 5 eV hits a free monolayer of h-BN, along the normal, as an ion from a plasma would", "aimed_at": "a point 0.1 Å from the highest B atom", "series": "Other records change one of the energy, the projectile, the angle, the aim and the surface.", "method": "Born–Oppenheimer dynamics on r²SCAN forces from plane-wave PAW DFT in VASP, at a cutoff of 400 eV, with the PAW files B_GW, N_GW_new and H_GW, the Γ point, Gaussian smearing of 0.08 eV and no dipole correction. Our script moved the atoms by velocity Verlet, with a varying time step. The slab was relaxed in r²SCAN, to forces of 0.01 eV/Å, and starts at rest, with no thermal or zero-point motion. The H arrives as a neutral atom with 5 eV far from the surface, and stands for an ion that has been neutralised on its way in. It starts spin-polarised, and the total spin is free to change. Atoms over 8.1 Å to the side of the first contact have a weak friction, which takes up what would have spread sideways, unless the projectile has touched them or they're off their sites. Spin-polarised states are tried as atoms come loose. They're also tried every 70 steps while a bond is broken. If a trial's state is lower, and the atom or group that gains the moment is loose, that gets the difference back as motion, having been pulled back by too high a state. Otherwise the difference is lost. Whatever comes clear of the slab is taken out of the cell, and its energy is corrected for the rest of its way by calculating it and the slab apart. The run ends 60 fs after the last atom had 1 eV or was on its way out, or at a limit of time or steps. It goes on for up to 510 fs after the hardest collision while a halogen, or a projectile heavier than He, is driven in and most of the energy is potential, since it may then rebound. If a bond has changed, or the slab has gained or lost an atom, it's then relaxed with its back held, which is a sudden quench.", "surface": "The sheet has the bulk crystal's lattice, and hangs free. The cell is B₇₅N₇₅, over 406 Å², and 0.0 Å thick.", "known_errors": "This is one trajectory, and no yield or mean. The first collision changes smoothly with the aim and the energy, but what leaves and what damage stays can change wholly with a shift of a few tenths of an Å, as a real surface's vibrations would bring. The surface is undamaged, where one under a plasma is soon disordered. The electrons stay in their ground state, so an ion's neutralisation energy and any heating of the electrons are left out. The usual cells' sizes and frictions were tested with the learned potential NEP89 and a ZBL repulsion, on 780 impacts of Ar at 25 to 75 eV on 13 surfaces, against cells of about 800 to 1,500 atoms, which for the amorphous ones were wider but no deeper. The projectile's fate was the same in 97%, and the energy that it kept differed by a mean 0.4% of the impact's. Where either cell lost an atom off its top, both lost as many in about 70%. The counts of broken bonds differed by 28% of their mean. The sheet has no substrate, which would stiffen it, and could catch or send back what passes through. This sort of impact hasn't been checked against measurements.", "depths": "Depths count down from the host's top, which is the highest atom of its own elements in the slab at rest, outside any loose molecule, and are negative above that. Bonds are judged by distance.", "first_atoms_near_the_line_of_flight_in_r²SCAN": [{"atom": "B", "depth_Å": 0.0, "off_the_line_by_Å": 0.1, "bonded_to": "3 N", "its_shortest_bond_Å": 1.44, "Bader_charge_e": 2.22}, {"atom": "N", "depth_Å": 0.0, "off_the_line_by_Å": 1.38, "bonded_to": "3 B", "its_shortest_bond_Å": 1.44, "Bader_charge_e": -2.21}, {"atom": "N", "depth_Å": 0.0, "off_the_line_by_Å": 1.41, "bonded_to": "3 B", "its_shortest_bond_Å": 1.44, "Bader_charge_e": -2.22}, {"atom": "N", "depth_Å": 0.0, "off_the_line_by_Å": 1.54, "bonded_to": "3 B", "its_shortest_bond_Å": 1.44, "Bader_charge_e": -2.22}], "outcome_in_r²SCAN": "The H is reflected, and keeps 4.27 eV (85.4% of its energy). Nothing else leaves within 77 fs. No bond is left broken or new.", "the_trajectory_in_r²SCAN": {"fs": 77, "steps": 78, "the_projectile's_greatest_depth_Å": -0.82, "its_closest_approaches_Å": {"B": 0.83, "N": 1.61}, "what_came_clear": [{"what": "H", "through": "the top", "clear_after_fs": 16, "kinetic_energy_far_away_eV": 4.27, "degrees_from_the_normal": 8, "turned_by_degrees": 172, "cost_of_the_rest_of_its_way_when_taken_out_eV": 0.04}], "greatest_kinetic_energy_of_one_of_the_slab's_atoms_eV": {"B": {"in_the_trajectory": 0.55, "from_a_head-on_collision_of_two_free_atoms": 1.56}, "N": {"in_the_trajectory": 0.14, "from_a_head-on_collision_of_two_free_atoms": 1.25}}, "where_the_energy_is_at_the_end_eV": {"the_motion_of_all_that_left": 4.27, "the_motion_of_all_that_stayed": 0.34, "potential_energy": 0.39, "taken_up_by_friction": 0.0, "lost_by_the_total's_error": -0.01}, "some_steps": {"columns": ["fs", "the projectile's depth, Å", "its kinetic energy, eV", "its nearest atom, Å", "the slab's kinetic energy, eV", "the potential energy, eV"], "rows": [[0.3, -2.81, 5.04, "B 2.81", 0.0, -0.04], [2.3, -2.18, 5.01, "B 2.18", 0.0, -0.01], [4.4, -1.55, 4.76, "B 1.55", 0.0, 0.23], [7.0, -0.86, 0.86, "B 0.86", 0.06, 4.08], [7.4, -0.82, 0.11, "B 0.83", 0.14, 4.79], [10.5, -1.38, 3.84, "B 1.48", 0.66, 0.51], [12.7, -2.0, 4.24, "B 2.17", 0.52, 0.24], [14.9, -2.63, 4.31, "B 2.85", 0.43, 0.27], [55.1, null, null, null, 0.43, 0.31]]}}, "the_hardest_collision": {"about": "The step with the greatest force on the projectile, before anything had left. Its potential energy counts from the slab at rest and the projectile far away, and is a single point in each method on r²SCAN's structures.", "fs": 7.4, "depth_Å": -0.82, "nearest_atom": "B", "distance_Å": 0.83, "r²SCAN_force_eV_per_Å": 25.1, "the_projectile's_kinetic_energy_eV": 0.11, "potential_energy_eV": {"r²SCAN": 4.79, "r²SCAN+rVV10": 4.77, "PBEsol": 4.53, "RPBE": 4.84}, "the_methods'_spread": "0.31 eV, which is 6% of the impact's energy"}, "starting_structure": {"about": "36 atoms at and beneath the first contact, relaxed in r²SCAN. All places are in Cartesian Å, with x and y from the aim, and z from the host's top. The line of flight crosses x = y = 0 at z = 0.00.", "cell": [[18.754, -10.828, 0.0], [0.0, 21.655, 0.0], [0.0, 0.0, 14.0]], "r²SCAN_gap_on_these_k-points_eV": 5.44, "atoms": ["B -0.09 -0.03 0.00", "N 1.16 -0.76 0.00", "N -0.09 1.41 0.00", "N -1.34 -0.76 0.00", "B 2.41 -0.03 0.00", "B 1.16 2.13 0.00", "B 1.16 -2.20 0.00", "B -1.34 2.13 0.00", "B -1.34 -2.20 0.00", "B -2.59 -0.03 0.00", "N 2.41 1.41 0.00", "N -0.09 -2.92 0.00", "N -2.59 1.41 0.00", "N 3.66 -0.76 0.00", "N 1.16 3.58 0.00", "N 2.41 -2.92 0.00", "N -1.34 3.58 0.00", "N -2.59 -2.92 0.00", "N -3.84 -0.76 0.00", "B 3.66 2.13 0.00", "B 3.66 -2.20 0.00", "B -0.09 4.30 0.00", "B -0.09 -4.36 0.00", "B -3.84 2.13 0.00", "B -3.84 -2.20 0.00", "B 4.91 -0.03 0.00", "B 2.41 4.30 0.00", "B 2.41 -4.36 0.00", "B -2.59 4.30 0.00", "B -2.59 -4.36 0.00", "B -5.10 -0.03 0.00", "N 4.91 1.41 0.00", "N 3.66 3.58 0.00", "N 1.16 -5.09 0.00", "N -3.84 3.58 0.00", "N -1.34 -5.09 0.00"]}, "run_times": ["r²SCAN relaxation in VASP (150 atoms): 1,069 s on 32 vCPUs (AMD EPYC).", "single points of a free atom or molecule in VASP, in several spin states (r²SCAN) (1 atoms): 30 s on 16 vCPUs (AMD EPYC).", "a leg of a r²SCAN trajectory in VASP, 2 runs (151 atoms): 3,119 to 7,428 s each on 32 vCPUs (AMD EPYC).", "single points in VASP (r²SCAN, r²SCAN+rVV10, PBEsol, RPBE), 2 runs (150 to 151 atoms): 364 to 601 s each on 32 vCPUs (AMD EPYC, Intel Xeon).", "single points of a free atom or molecule in VASP, in several spin states (r²SCAN, r²SCAN+rVV10, PBEsol, RPBE) (1 atoms): 65 s on 16 vCPUs (AMD EPYC).", "r²SCAN single point in VASP, with Bader's charges by critic2 (150 atoms): 297 s on 32 vCPUs (Intel Xeon)."]}